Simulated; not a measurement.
{"formula": "BaCaTa2O7", "space_group": "Immm", "property": "infrared spectrum", "method": {"name": "r²SCAN, from the harmonic vibrations at Γ and the Born charges", "program": "dft", "known_error": "In our tests of r²SCAN on 200 measured infrared and Raman lines of 41 crystals, half of the frequencies were within 1.6% and nine in ten within 7%, soft ones worst, but no intensity was compared with a measurement."}, "notes": ["By symmetry, the optical modes are 10Ag + 4B1g + 6B2g + 10B3g, seen in Raman spectra alone; 11B1u + 11B2u + 8B3u, seen in infrared spectra alone; and 3Au, seen in neither.", "Only a few kinds of bond are examined in naming a mode's motion, so it may also stretch others.", "The lines are at their harmonic, transverse frequencies. Stability away from Γ wasn't calculated. Intensities are areas, averaged over directions and for a mole of the formula as it's written. A relative one has the largest as 100, and is null where symmetry forbids the line. Brackets give the direction of the field that is absorbed. Only the main shares of the kinetic energy are given.", "The values leave out spin–orbit coupling.", "The remaining notes are on the crystal's structure and ground state.", "The gap in r²SCAN is typically 20 to 30% too narrow, by our tests."], "caution": "Some of these results are doubtful; see the notes after them.", "structure": {"cell": {"a": 3.967, "b": 7.741, "c": 20.136}, "sites": [["Ba", "4i", 0, 0, 0.2404], ["Ca", "2a", 0, 0, 0], ["Ca", "2d", 0.5, 0, 0.5], ["Ta", "8l", 0, 0.2514, 0.3998], ["O", "4h", 0, 0.1864, 0.5], ["O", "4i", 0, 0, 0.3824], ["O", "4j", 0.5, 0, 0.0709], ["O", "8l", 0, 0.2441, 0.087], ["O", "8l", 0, 0.3029, 0.3094]], "relaxed_in": "r²SCAN", "starting_structure": "a guess, made by putting other elements into another crystal's structure, and relaxing or resizing it with learned potentials"}, "values": {"infrared_active_lines": 30, "strongest_line_cm-1": 172, "its_intensity_km_per_mol": 2050, "total_intensity_km_per_mol": 15360, "highest_polar_longitudinal_frequency_cm-1": 865, "lines": [{"frequency_cm-1": 64, "symmetry": "B2g", "relative_intensity": null, "raman_active": true, "kinetic_energy": "Ta 83%"}, {"frequency_cm-1": 70, "symmetry": "B3g", "relative_intensity": null, "raman_active": true, "kinetic_energy": "Ta 91%"}, {"frequency_cm-1": 71, "symmetry": "B1g", "relative_intensity": null, "raman_active": true, "kinetic_energy": "Ta 98%"}, {"frequency_cm-1": 71, "symmetry": "Au", "relative_intensity": null, "raman_active": false, "kinetic_energy": "Ta 99%"}, {"frequency_cm-1": 74, "symmetry": "B3u (∥ a)", "relative_intensity": 4, "raman_active": false, "kinetic_energy": "Ba 69%, Ta 25%"}, {"frequency_cm-1": 76, "symmetry": "B2u (∥ b)", "relative_intensity": 16, "raman_active": false, "kinetic_energy": "Ba 45%, Ta 30%, Ca 17%"}, {"frequency_cm-1": 91, "symmetry": "Ag", "relative_intensity": null, "raman_active": true, "kinetic_energy": "Ba 97%"}, {"frequency_cm-1": 92, "symmetry": "B3g", "relative_intensity": null, "raman_active": true, "kinetic_energy": "Ta 64%, Ba 29%"}, {"frequency_cm-1": 92, "symmetry": "B2g", "relative_intensity": null, "raman_active": true, "kinetic_energy": "Ba 83%"}, {"frequency_cm-1": 105, "symmetry": "B1u (∥ c)", "relative_intensity": 11, "raman_active": false, "kinetic_energy": "Ca 40%, Ba 34%"}, {"frequency_cm-1": 106, "symmetry": "B2u (∥ b)", "relative_intensity": 21, "raman_active": false, "kinetic_energy": "Ta 35%, Ba 28%, O 22%"}, {"frequency_cm-1": 119, "symmetry": "B1u (∥ c)", "relative_intensity": 6, "raman_active": false, "kinetic_energy": "Ba 41%, Ca 41%"}, {"frequency_cm-1": 135, "symmetry": "B3g", "relative_intensity": null, "raman_active": true, "kinetic_energy": "Ba 63%, O 21%, Ta 16%"}, {"frequency_cm-1": 140, "symmetry": "Ag", "relative_intensity": null, "raman_active": true, "kinetic_energy": "Ta 78%, O 21%"}, {"frequency_cm-1": 146, "symmetry": "B3u (∥ a)", "relative_intensity": 65, "raman_active": false, "kinetic_energy": "O 61%, Ca 30%"}, {"frequency_cm-1": 150, "symmetry": "B2u (∥ b)", "relative_intensity": 5, "raman_active": false, "kinetic_energy": "Ca 73%, Ta 22%"}, {"frequency_cm-1": 165, "symmetry": "B3u (∥ a)", "relative_intensity": 35, "raman_active": false, "kinetic_energy": "Ca 64%, O 23%"}, {"frequency_cm-1": 172, "symmetry": "B2u (∥ b)", "relative_intensity": 100, "raman_active": false, "kinetic_energy": "O 61%, Ca 25%"}, {"frequency_cm-1": 180, "symmetry": "B2g", "relative_intensity": null, "raman_active": true, "kinetic_energy": "O 96%"}, {"frequency_cm-1": 187, "symmetry": "Ag", "relative_intensity": null, "raman_active": true, "kinetic_energy": "Ta 63%, O 36%"}, {"frequency_cm-1": 188, "symmetry": "B1u (∥ c)", "relative_intensity": 0, "raman_active": false, "kinetic_energy": "Ta 47%, O 33%, Ca 21%"}, {"frequency_cm-1": 194, "symmetry": "B3g", "relative_intensity": null, "raman_active": true, "kinetic_energy": "O 87%"}, {"frequency_cm-1": 196, "symmetry": "B3u (∥ a)", "relative_intensity": 42, "raman_active": false, "kinetic_energy": "Ca 74%, O 24%"}, {"frequency_cm-1": 209, "symmetry": "B1u (∥ c)", "relative_intensity": 0, "raman_active": false, "kinetic_energy": "Ca 68%, O 24%"}, {"frequency_cm-1": 210, "symmetry": "B2u (∥ b)", "relative_intensity": 26, "raman_active": false, "kinetic_energy": "Ca 43%, O 40%"}, {"frequency_cm-1": 242, "symmetry": "B1g", "relative_intensity": null, "raman_active": true, "kinetic_energy": "O 99%"}, {"frequency_cm-1": 242, "symmetry": "B3u (∥ a)", "relative_intensity": 36, "raman_active": false, "kinetic_energy": "O 79%, Ca 16%"}, {"frequency_cm-1": 244, "symmetry": "B2u (∥ b)", "relative_intensity": 12, "raman_active": false, "kinetic_energy": "O 88%"}, {"frequency_cm-1": 257, "symmetry": "Ag", "relative_intensity": null, "raman_active": true, "kinetic_energy": "O 92%"}, {"frequency_cm-1": 260, "symmetry": "Au", "relative_intensity": null, "raman_active": false, "kinetic_energy": "O 99%"}, {"frequency_cm-1": 268, "symmetry": "B1u (∥ c)", "relative_intensity": 0, "raman_active": false, "kinetic_energy": "O 90%"}, {"frequency_cm-1": 280, "symmetry": "B2g", "relative_intensity": null, "raman_active": true, "kinetic_energy": "O 97%"}, {"frequency_cm-1": 281, "symmetry": "B3g", "relative_intensity": null, "raman_active": true, "kinetic_energy": "O 97%"}, {"frequency_cm-1": 297, "symmetry": "B1u (∥ c)", "relative_intensity": 2, "raman_active": false, "kinetic_energy": "O 88%"}, {"frequency_cm-1": 298, "symmetry": "B3g", "relative_intensity": null, "raman_active": true, "kinetic_energy": "O 84%"}, {"frequency_cm-1": 300, "symmetry": "Ag", "relative_intensity": null, "raman_active": true, "kinetic_energy": "O 96%"}, {"frequency_cm-1": 311, "symmetry": "B2u (∥ b)", "relative_intensity": 0, "raman_active": false, "kinetic_energy": "O 91%"}, {"frequency_cm-1": 319, "symmetry": "B3u (∥ a)", "relative_intensity": 6, "raman_active": false, "kinetic_energy": "O 96%"}, {"frequency_cm-1": 333, "symmetry": "B2g", "relative_intensity": null, "raman_active": true, "kinetic_energy": "O 100%"}, {"frequency_cm-1": 333, "symmetry": "B1g", "relative_intensity": null, "raman_active": true, "kinetic_energy": "O 100%"}, {"frequency_cm-1": 337, "symmetry": "B1u (∥ c)", "relative_intensity": 34, "raman_active": false, "kinetic_energy": "O 75%"}, {"frequency_cm-1": 338, "symmetry": "Ag", "relative_intensity": null, "raman_active": true, "kinetic_energy": "O 92%"}, {"frequency_cm-1": 350, "symmetry": "B3u (∥ a)", "relative_intensity": 0, "raman_active": false, "kinetic_energy": "O 96%"}, {"frequency_cm-1": 373, "symmetry": "B2u (∥ b)", "relative_intensity": 1, "raman_active": false, "kinetic_energy": "O 77%"}, {"frequency_cm-1": 379, "symmetry": "B1u (∥ c)", "relative_intensity": 47, "raman_active": false, "kinetic_energy": "O 66%, Ta 31%"}, {"frequency_cm-1": 409, "symmetry": "Ag", "relative_intensity": null, "raman_active": true, "kinetic_energy": "O 85%"}, {"frequency_cm-1": 439, "symmetry": "B1u (∥ c)", "relative_intensity": 2, "raman_active": false, "kinetic_energy": "O 94%"}, {"frequency_cm-1": 451, "symmetry": "Ag", "relative_intensity": null, "raman_active": true, "kinetic_energy": "O 89%"}, {"frequency_cm-1": 492, "symmetry": "Ag", "relative_intensity": null, "raman_active": true, "kinetic_energy": "O 95%"}, {"frequency_cm-1": 535, "symmetry": "B3g", "relative_intensity": null, "raman_active": true, "kinetic_energy": "O 99%", "motion": "stretches Ta–O"}, {"frequency_cm-1": 545, "symmetry": "Au", "relative_intensity": null, "raman_active": false, "kinetic_energy": "O 100%", "motion": "stretches Ta–O"}, {"frequency_cm-1": 561, "symmetry": "B3g", "relative_intensity": null, "raman_active": true, "kinetic_energy": "O 100%", "motion": "stretches Ta–O"}, {"frequency_cm-1": 570, "symmetry": "B2g", "relative_intensity": null, "raman_active": true, "kinetic_energy": "O 100%", "motion": "stretches Ta–O"}, {"frequency_cm-1": 574, "symmetry": "B2u (∥ b)", "relative_intensity": 86, "raman_active": false, "kinetic_energy": "O 99%", "motion": "stretches Ta–O"}, {"frequency_cm-1": 575, "symmetry": "B1g", "relative_intensity": null, "raman_active": true, "kinetic_energy": "O 100%", "motion": "stretches Ta–O"}, {"frequency_cm-1": 580, "symmetry": "B1u (∥ c)", "relative_intensity": 93, "raman_active": false, "kinetic_energy": "O 96%", "motion": "stretches Ta–O"}, {"frequency_cm-1": 594, "symmetry": "B3u (∥ a)", "relative_intensity": 85, "raman_active": false, "kinetic_energy": "O 100%", "motion": "stretches Ta–O"}, {"frequency_cm-1": 648, "symmetry": "B2u (∥ b)", "relative_intensity": 8, "raman_active": false, "kinetic_energy": "O 94%", "motion": "stretches Ta–O"}, {"frequency_cm-1": 684, "symmetry": "B3g", "relative_intensity": null, "raman_active": true, "kinetic_energy": "O 95%", "motion": "stretches Ta–O"}, {"frequency_cm-1": 789, "symmetry": "B1u (∥ c)", "relative_intensity": 7, "raman_active": false, "kinetic_energy": "O 98%", "motion": "stretches Ta–O"}, {"frequency_cm-1": 810, "symmetry": "Ag", "relative_intensity": null, "raman_active": true, "kinetic_energy": "O 93%", "motion": "stretches Ta–O"}, {"frequency_cm-1": 862, "symmetry": "B2u (∥ b)", "relative_intensity": 0, "raman_active": false, "kinetic_energy": "O 99%", "motion": "stretches Ta–O"}, {"frequency_cm-1": 862, "symmetry": "B3g", "relative_intensity": null, "raman_active": true, "kinetic_energy": "O 100%", "motion": "stretches Ta–O"}]}, "ground_state": {"method": "r²SCAN", "program": "dft", "energy_above_hull_meV_per_atom": 0, "magnetic_order": "none"}, "notes_on_the_results": {"notes": ["The second strongest line, at 580 cm⁻¹, is 93% as strong as the strongest, so a small error could make them change places.", "The Born charges, as means over directions and each element's atoms, are 2.85 for Ba, 2.40 for Ca, 7.08 for Ta and −2.77 for O. A line's dipole needn't follow from the mean Born charges, since their principal values run from −5.86 to −1.36 for O."]}, "run_times": {"this_property": ["r²SCAN DFPT Γ-point phonons, permittivity and Born charges with their ground state (22 atoms, 36 k-points, further k-points of its own for the field's response): 1.7 min on 16 vCPUs (Intel Xeon)."]}}